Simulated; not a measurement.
{"series": "Thermal ALD on Ti₅Si₃(0001) with Si3H8", "what_changes": "the metal's precursor", "about": "These values are gathered from the members' own records, and the series may have further members that aren't given here. A pair of members is compared in the methods that have both. The methods disagree on it if two put it in opposite orders, each by more than any stated margin, and it's otherwise too close to tell if one is within that margin. Signs are counted likewise. A percentage is null where the mean size is within the margin. Agreement between methods doesn't show that they're right.", "quantities": [{"quantity": "the lowest temperature at which the precursor by itself goes on depositing its metal, or a carbide, nitride, oxide or phosphide of it, in K", "methods_and_checks": ["Our own mean-field simulations of thermal ALD on one face of the film, every 25 °C from 50 to 650 °C, with rate constants from plane-wave DFT: rev-vdW-DF2's structures and vibrations, and each functional's single points. Doses are 10 Pa of the precursor for 2 s and 100 Pa of each co-reactant for 10 s. optB88-vdW is close kin to rev-vdW-DF2, and RPBE has no dispersion, which can give a molecule a false barrier to landing. The model has only the film's own surface and buries free carbon only where a quantity says so, so it can miss the decomposition that ends a real window. It assumes that by-products never return, so that an uphill cycle can run, that a dose of Si or B limits itself, and that just one layer of a compound film can react in a cycle, and mixes freely. It also assumes that H and a co-reactant's own species don't crowd the precursor's, though in DFT's layers they do. Many windows rest on that, so a note gives rev-vdW-DF2's value with shared crowding where it differs. Each cycle has its own list of steps, whose choice can change a carbon-bearing precursor's growth hundreds of times, and decide whether there is any. A full layer can jam, since a step's products need their whole size in it, which can give a false lack of growth. Growth can be very sensitive to those sizes: making one residue 7% smaller cut one cycle's a hundredfold, and giving fragments that differ only in H their own sizes, in place of one, moved some onsets by over 200 K, in several functionals alike. Growth counts as the film's where it's near its composition, the precursor doesn't go on depositing with its residues, and no one foreign solid stays favoured, with over one atom a nm² of its foreign elements on the face, through all the doses (in unlimited growth, the precursor's) of the last cycle, or of most of the last ones where they swing. One usually is after some dose, so a real film may be impure. Growth doesn't count as self-limited where a longer dose of the precursor, or of a co-reactant with Al or Zn, was found to raise the deposit steeply, to several layers. All four functionals put every checked deposition from a halide, a carbonyl or RuO4 too far uphill, by about half of its enthalpy's mean size, so a lack of growth, or etching, may be false even where they agree. This model missed our pass mark against published processes (70% of each outcome right, and temperatures within 50 K, better than guessing their median and 75% in order). So did an earlier version, whose cases guided its changes. It ran at its own doses, on flat faces, and is fitted to no case, but wasn't built blind to any. Growth counted, self-limited or not, at any temperature that the paper tried, unless one foreign solid stayed favoured. The figures are rev-vdW-DF2's. Its new cases are too few for a pass. Of 6 processes that grew the metal, it grew it in 3, but all of those are just old cases with one more dose. In 6 that grew an oxide or a nitride, it grew no metal, but nothing else either. For 7 precursors, its temperatures of decomposition were a mean 219 K from the published ones (42% of the absolute temperature; +162 K with its sign), or 120 K (23%; +40 K) if their carbon can become graphite, against 85 K for guessing their median. Many of the published ones are only upper bounds, and one is disputed. On the old cases, which are no test of the changes, it grew the metal in 19 of the 24 that did (RPBE in 4, and rev-vdW-DF2 in 2 if every adsorbate crowds every other), and wrongly in 3 of the 11 that didn't. It was off by 78 K (16%; +58 K) in 18 lowest reported temperatures of growth, against 47 K for guessing, and by 267 K (50%; +255 K) in 8 of decomposition, or 126 K (24%; +37 K) with graphite, against 86 K. Temperatures outside 50 to 650 °C count as those ends, and without graphite 9 of the 15 precursors didn't decompose below 650 °C. Most of the processes that grew the metal burn the ligands of Ru, Rh or Ir, and none confirms the model's growth from a chloride, or of a silicide or an aluminide. The model also missed our pass mark on published processes for Co, Cu, Ni, Pt, W and four nitrides, with no silicide or aluminide among them. They were listed beforehand, but the model was then changed after runs on closely related cycles, and a few weren't calculated. In rev-vdW-DF2 it grew the metal in 13 of 15 that did (7 if every adsorbate crowds every other, and 4 in RPBE), though two of those were only a Cu precursor's own decomposition. The count stayed at 13 until more of nitrogen's steps were added, which made it 14, but that came after these results had been seen, so the gain is no test. It grew the metal in just 2 of 12 more that had been set aside as poorer tests. It grew a conducting nitride in 2 of 10 that did, and only from 450 °C. Of 28 that gave an oxide, another nitride or nothing, it wrongly grew the conductor in 11 (4 with that crowding), and nothing in 14. With O₂ or O₃ as the only co-reactant, all 12 processes of Co, Cu, Ni and W really gave oxides, but it gave the metal in 7. It was off by a mean 122 K (23% of the absolute temperature; +89 K with its sign) in 11 lowest reported temperatures of growth, most of all on the nitrides, against 79 K for guessing their median. In 11 temperatures of decomposition, many only bounds and none on Cu or Ni, it was off by 264 K (51%; +264 K), or 135 K (26%; +84 K) with graphite, against 66 K. Those figures count as 650 °C the 2 that didn't grow below that, and the 7 that didn't decompose (1 with graphite)."], "members": [{"member": "Ti(C6H6)2", "note": "No temperature can be given in rev-vdW-DF2, r²SCAN+rVV10 and optB88-vdW. With shared crowding, 523 K. Any metal from the precursor by itself grows at this compound face's rates, though it would soon cover the face, so such growth may be false. The precursor's carbon has no sink in the model's main runs, so any that stays shuts the face, and limits the growth by assumption. A lack of deposition by the precursor alone, or a window's upper end, is therefore no sign that it's stable. In the other limit, if its carbon can also become graphite with no barrier, which may be too easy, the precursor alone still stops up to 650 °C in rev-vdW-DF2. Other residues, or fragments that don't reach bare C, can still shut the face, so that is no sign of stability either.", "RPBE": 398.0}, {"member": "Ti(CH3)2Cp2", "note": "No temperature can be given in rev-vdW-DF2, r²SCAN+rVV10, optB88-vdW and RPBE. The precursor's carbon has no sink in the model's main runs, so any that stays shuts the face, and limits the growth by assumption. A lack of deposition by the precursor alone, or a window's upper end, is therefore no sign that it's stable. In the other limit, if its carbon can also become graphite with no barrier, which may be too easy, the precursor alone still stops up to 650 °C in rev-vdW-DF2. Other residues, or fragments that don't reach bare C, can still shut the face, so that is no sign of stability either."}, {"member": "Ti(CH3)Cl3", "note": "With shared crowding, 548 K. Any metal from the precursor by itself grows at this compound face's rates, though it would soon cover the face, so such growth may be false. The precursor's carbon has no sink in the model's main runs, so any that stays shuts the face, and limits the growth by assumption. A lack of deposition by the precursor alone, or a window's upper end, is therefore no sign that it's stable. In the other limit, if its carbon can also become graphite with no barrier, which may be too easy, the precursor alone first goes on depositing at 425 °C in rev-vdW-DF2. Only bare C atoms and chains become graphite, so any other fragments can jam the face, and delay that by over 100 K. TiCl3 leaves as fast as its vapour pressure in the model allows at 200 °C in r²SCAN+rVV10. That rate is an upper bound, and the pressure can be several powers of ten off, so any etching, onset or end of growth there is unsure. Near or below the simulated amounts of C*, DFT's layers rebuild the face or react, so their saturation is unsure, and a real face may go on reacting.", "rev-vdW-DF2": 798.0, "r²SCAN+rVV10": 773.0, "optB88-vdW": 648.0, "RPBE": 598.0}, {"member": "Ti(CH3CH(CH3)O)4", "note": "No temperature can be given in rev-vdW-DF2, r²SCAN+rVV10, optB88-vdW and RPBE. The precursor's carbon has no sink in the model's main runs, so any that stays shuts the face, and limits the growth by assumption. A lack of deposition by the precursor alone, or a window's upper end, is therefore no sign that it's stable. In the other limit, if its carbon can also become graphite with no barrier, which may be too easy, the precursor alone still stops up to 650 °C in rev-vdW-DF2. Other residues, or fragments that don't reach bare C, can still shut the face, so that is no sign of stability either."}, {"member": "Ti(N(CH3)2)2Cl2", "note": "With shared crowding, 598 K. Any metal from the precursor by itself grows at this compound face's rates, though it would soon cover the face, so such growth may be false. The precursor's carbon has no sink in the model's main runs, so any that stays shuts the face, and limits the growth by assumption. A lack of deposition by the precursor alone, or a window's upper end, is therefore no sign that it's stable. In the other limit, if its carbon can also become graphite with no barrier, which may be too easy, the precursor alone first goes on depositing at 300 °C in rev-vdW-DF2. Only bare C atoms and chains become graphite, so any other fragments can jam the face, and delay that by over 100 K.", "rev-vdW-DF2": 573.0, "r²SCAN+rVV10": 623.0, "optB88-vdW": 598.0, "RPBE": 673.0}, {"member": "Ti(N(CH3)2)4", "note": "No temperature can be given in rev-vdW-DF2, r²SCAN+rVV10, optB88-vdW and RPBE. The precursor's carbon has no sink in the model's main runs, so any that stays shuts the face, and limits the growth by assumption. A lack of deposition by the precursor alone, or a window's upper end, is therefore no sign that it's stable. In the other limit, if its carbon can also become graphite with no barrier, which may be too easy, the precursor alone still stops up to 650 °C in rev-vdW-DF2. Other residues, or fragments that don't reach bare C, can still shut the face, so that is no sign of stability either."}, {"member": "TiCl4", "note": "None up to 923 K in rev-vdW-DF2, r²SCAN+rVV10, optB88-vdW and RPBE."}, {"member": "TiCpCl3", "note": "No temperature can be given in rev-vdW-DF2, r²SCAN+rVV10, optB88-vdW and RPBE. The precursor's carbon has no sink in the model's main runs, so any that stays shuts the face, and limits the growth by assumption. A lack of deposition by the precursor alone, or a window's upper end, is therefore no sign that it's stable. In the other limit, if its carbon can also become graphite with no barrier, which may be too easy, the precursor alone still stops up to 650 °C in rev-vdW-DF2. Other residues, or fragments that don't reach bare C, can still shut the face, so that is no sign of stability either."}, {"member": "TiF4", "note": "None up to 923 K in rev-vdW-DF2, r²SCAN+rVV10, optB88-vdW and RPBE. TiF3 leaves as fast as its vapour pressure in the model allows at 375 to 400 °C in r²SCAN+rVV10; 325 to 350 °C in optB88-vdW. That rate is an upper bound, and the pressure can be several powers of ten off, so any etching, onset or end of growth there is unsure."}, {"member": "TiI4", "note": "None up to 923 K in rev-vdW-DF2, r²SCAN+rVV10, optB88-vdW and RPBE."}], "agreement": {"margin": 25.0, "all methods but RPBE": {"on_each_member's_sign": {"agree": 2, "disagree": 0}, "on_each_pair's_order": {"agree": 1, "disagree": 0}}, "all methods": {"on_each_member's_sign": {"agree": 2, "disagree": 0}, "on_each_pair's_order": {"agree": 0, "disagree": 1}}, "r²SCAN+rVV10 against rev-vdW-DF2": {"on_each_member's_sign": {"agree": 2, "disagree": 0}, "on_each_pair's_order": {"agree": 1, "disagree": 0}, "mean_difference": 12.5, "mean_absolute_difference_as_percent_of_the_mean_size": 5.5, "mean_absolute_difference_in_changes_between_members_as_percent_of_their_mean_size": 33.3}, "optB88-vdW against rev-vdW-DF2": {"on_each_member's_sign": {"agree": 2, "disagree": 0}, "on_each_pair's_order": {"agree": 1, "disagree": 0}, "mean_difference": -62.5, "mean_absolute_difference_as_percent_of_the_mean_size": 12.8, "mean_absolute_difference_in_changes_between_members_as_percent_of_their_mean_size": 77.8}, "RPBE against rev-vdW-DF2": {"on_each_member's_sign": {"agree": 2, "disagree": 0}, "on_each_pair's_order": {"agree": 0, "disagree": 1}, "mean_difference": -50.0, "mean_absolute_difference_as_percent_of_the_mean_size": 21.9, "mean_absolute_difference_in_changes_between_members_as_percent_of_their_mean_size": 133.3}}}, {"quantity": "the lowest temperature at which one dose of the precursor by itself leaves a C atom a nm² in broken ligands, in K", "methods_and_checks": ["Our own mean-field simulations of thermal ALD on one face of the film, every 25 °C from 50 to 650 °C, with rate constants from plane-wave DFT: rev-vdW-DF2's structures and vibrations, and each functional's single points. Doses are 10 Pa of the precursor for 2 s and 100 Pa of each co-reactant for 10 s. optB88-vdW is close kin to rev-vdW-DF2, and RPBE has no dispersion, which can give a molecule a false barrier to landing. The model has only the film's own surface and buries free carbon only where a quantity says so, so it can miss the decomposition that ends a real window. It assumes that by-products never return, so that an uphill cycle can run, that a dose of Si or B limits itself, and that just one layer of a compound film can react in a cycle, and mixes freely. It also assumes that H and a co-reactant's own species don't crowd the precursor's, though in DFT's layers they do. Many windows rest on that, so a note gives rev-vdW-DF2's value with shared crowding where it differs. Each cycle has its own list of steps, whose choice can change a carbon-bearing precursor's growth hundreds of times, and decide whether there is any. A full layer can jam, since a step's products need their whole size in it, which can give a false lack of growth. Growth can be very sensitive to those sizes: making one residue 7% smaller cut one cycle's a hundredfold, and giving fragments that differ only in H their own sizes, in place of one, moved some onsets by over 200 K, in several functionals alike. Growth counts as the film's where it's near its composition, the precursor doesn't go on depositing with its residues, and no one foreign solid stays favoured, with over one atom a nm² of its foreign elements on the face, through all the doses (in unlimited growth, the precursor's) of the last cycle, or of most of the last ones where they swing. One usually is after some dose, so a real film may be impure. Growth doesn't count as self-limited where a longer dose of the precursor, or of a co-reactant with Al or Zn, was found to raise the deposit steeply, to several layers. All four functionals put every checked deposition from a halide, a carbonyl or RuO4 too far uphill, by about half of its enthalpy's mean size, so a lack of growth, or etching, may be false even where they agree. This model missed our pass mark against published processes (70% of each outcome right, and temperatures within 50 K, better than guessing their median and 75% in order). So did an earlier version, whose cases guided its changes. It ran at its own doses, on flat faces, and is fitted to no case, but wasn't built blind to any. Growth counted, self-limited or not, at any temperature that the paper tried, unless one foreign solid stayed favoured. The figures are rev-vdW-DF2's. Its new cases are too few for a pass. Of 6 processes that grew the metal, it grew it in 3, but all of those are just old cases with one more dose. In 6 that grew an oxide or a nitride, it grew no metal, but nothing else either. For 7 precursors, its temperatures of decomposition were a mean 219 K from the published ones (42% of the absolute temperature; +162 K with its sign), or 120 K (23%; +40 K) if their carbon can become graphite, against 85 K for guessing their median. Many of the published ones are only upper bounds, and one is disputed. On the old cases, which are no test of the changes, it grew the metal in 19 of the 24 that did (RPBE in 4, and rev-vdW-DF2 in 2 if every adsorbate crowds every other), and wrongly in 3 of the 11 that didn't. It was off by 78 K (16%; +58 K) in 18 lowest reported temperatures of growth, against 47 K for guessing, and by 267 K (50%; +255 K) in 8 of decomposition, or 126 K (24%; +37 K) with graphite, against 86 K. Temperatures outside 50 to 650 °C count as those ends, and without graphite 9 of the 15 precursors didn't decompose below 650 °C. Most of the processes that grew the metal burn the ligands of Ru, Rh or Ir, and none confirms the model's growth from a chloride, or of a silicide or an aluminide. The model also missed our pass mark on published processes for Co, Cu, Ni, Pt, W and four nitrides, with no silicide or aluminide among them. They were listed beforehand, but the model was then changed after runs on closely related cycles, and a few weren't calculated. In rev-vdW-DF2 it grew the metal in 13 of 15 that did (7 if every adsorbate crowds every other, and 4 in RPBE), though two of those were only a Cu precursor's own decomposition. The count stayed at 13 until more of nitrogen's steps were added, which made it 14, but that came after these results had been seen, so the gain is no test. It grew the metal in just 2 of 12 more that had been set aside as poorer tests. It grew a conducting nitride in 2 of 10 that did, and only from 450 °C. Of 28 that gave an oxide, another nitride or nothing, it wrongly grew the conductor in 11 (4 with that crowding), and nothing in 14. With O₂ or O₃ as the only co-reactant, all 12 processes of Co, Cu, Ni and W really gave oxides, but it gave the metal in 7. It was off by a mean 122 K (23% of the absolute temperature; +89 K with its sign) in 11 lowest reported temperatures of growth, most of all on the nitrides, against 79 K for guessing their median. In 11 temperatures of decomposition, many only bounds and none on Cu or Ni, it was off by 264 K (51%; +264 K), or 135 K (26%; +84 K) with graphite, against 66 K. Those figures count as 650 °C the 2 that didn't grow below that, and the 7 that didn't decompose (1 with graphite)."], "members": [{"member": "Ti(C6H6)2", "note": "Perhaps lower in rev-vdW-DF2, r²SCAN+rVV10, optB88-vdW and RPBE. Any metal from the precursor by itself grows at this compound face's rates, though it would soon cover the face, so such growth may be false. The precursor's carbon has no sink in the model's main runs, so any that stays shuts the face, and limits the growth by assumption. A lack of deposition by the precursor alone, or a window's upper end, is therefore no sign that it's stable. In the other limit, if its carbon can also become graphite with no barrier, which may be too easy, the precursor alone still stops up to 650 °C in rev-vdW-DF2. Other residues, or fragments that don't reach bare C, can still shut the face, so that is no sign of stability either.", "rev-vdW-DF2": 323.0, "r²SCAN+rVV10": 323.0, "optB88-vdW": 323.0, "RPBE": 323.0}, {"member": "Ti(CH3)2Cp2", "note": "None up to 923 K in RPBE. Perhaps lower in rev-vdW-DF2, r²SCAN+rVV10 and optB88-vdW. With shared crowding, 348 K. The precursor's carbon has no sink in the model's main runs, so any that stays shuts the face, and limits the growth by assumption. A lack of deposition by the precursor alone, or a window's upper end, is therefore no sign that it's stable. In the other limit, if its carbon can also become graphite with no barrier, which may be too easy, the precursor alone still stops up to 650 °C in rev-vdW-DF2. Other residues, or fragments that don't reach bare C, can still shut the face, so that is no sign of stability either.", "rev-vdW-DF2": 323.0, "r²SCAN+rVV10": 323.0, "optB88-vdW": 323.0}, {"member": "Ti(CH3)Cl3", "note": "Perhaps lower in rev-vdW-DF2, r²SCAN+rVV10, optB88-vdW and RPBE. Any metal from the precursor by itself grows at this compound face's rates, though it would soon cover the face, so such growth may be false. The precursor's carbon has no sink in the model's main runs, so any that stays shuts the face, and limits the growth by assumption. A lack of deposition by the precursor alone, or a window's upper end, is therefore no sign that it's stable. In the other limit, if its carbon can also become graphite with no barrier, which may be too easy, the precursor alone first goes on depositing at 425 °C in rev-vdW-DF2. Only bare C atoms and chains become graphite, so any other fragments can jam the face, and delay that by over 100 K. TiCl3 leaves as fast as its vapour pressure in the model allows at 200 °C in r²SCAN+rVV10. That rate is an upper bound, and the pressure can be several powers of ten off, so any etching, onset or end of growth there is unsure. Near or below the simulated amounts of C*, DFT's layers rebuild the face or react, so their saturation is unsure, and a real face may go on reacting.", "rev-vdW-DF2": 323.0, "r²SCAN+rVV10": 323.0, "optB88-vdW": 323.0, "RPBE": 323.0}, {"member": "Ti(CH3CH(CH3)O)4", "note": "None up to 923 K in RPBE. Perhaps lower in rev-vdW-DF2, r²SCAN+rVV10 and optB88-vdW. The precursor's carbon has no sink in the model's main runs, so any that stays shuts the face, and limits the growth by assumption. A lack of deposition by the precursor alone, or a window's upper end, is therefore no sign that it's stable. In the other limit, if its carbon can also become graphite with no barrier, which may be too easy, the precursor alone still stops up to 650 °C in rev-vdW-DF2. Other residues, or fragments that don't reach bare C, can still shut the face, so that is no sign of stability either.", "rev-vdW-DF2": 323.0, "r²SCAN+rVV10": 323.0, "optB88-vdW": 323.0}, {"member": "Ti(N(CH3)2)2Cl2", "note": "Perhaps lower in rev-vdW-DF2, r²SCAN+rVV10, optB88-vdW and RPBE. Any metal from the precursor by itself grows at this compound face's rates, though it would soon cover the face, so such growth may be false. The precursor's carbon has no sink in the model's main runs, so any that stays shuts the face, and limits the growth by assumption. A lack of deposition by the precursor alone, or a window's upper end, is therefore no sign that it's stable. In the other limit, if its carbon can also become graphite with no barrier, which may be too easy, the precursor alone first goes on depositing at 300 °C in rev-vdW-DF2. Only bare C atoms and chains become graphite, so any other fragments can jam the face, and delay that by over 100 K.", "rev-vdW-DF2": 323.0, "r²SCAN+rVV10": 323.0, "optB88-vdW": 323.0, "RPBE": 323.0}, {"member": "Ti(N(CH3)2)4", "note": "None up to 923 K in RPBE. Perhaps lower in rev-vdW-DF2, r²SCAN+rVV10 and optB88-vdW. The precursor's carbon has no sink in the model's main runs, so any that stays shuts the face, and limits the growth by assumption. A lack of deposition by the precursor alone, or a window's upper end, is therefore no sign that it's stable. In the other limit, if its carbon can also become graphite with no barrier, which may be too easy, the precursor alone still stops up to 650 °C in rev-vdW-DF2. Other residues, or fragments that don't reach bare C, can still shut the face, so that is no sign of stability either.", "rev-vdW-DF2": 323.0, "r²SCAN+rVV10": 323.0, "optB88-vdW": 323.0}, {"member": "TiCpCl3", "note": "Perhaps lower in rev-vdW-DF2, r²SCAN+rVV10, optB88-vdW and RPBE. The precursor's carbon has no sink in the model's main runs, so any that stays shuts the face, and limits the growth by assumption. A lack of deposition by the precursor alone, or a window's upper end, is therefore no sign that it's stable. In the other limit, if its carbon can also become graphite with no barrier, which may be too easy, the precursor alone still stops up to 650 °C in rev-vdW-DF2. Other residues, or fragments that don't reach bare C, can still shut the face, so that is no sign of stability either.", "rev-vdW-DF2": 323.0, "r²SCAN+rVV10": 323.0, "optB88-vdW": 323.0, "RPBE": 323.0}], "agreement": {"margin": 25.0, "all methods but RPBE": {"on_each_member's_sign": {"agree": 7, "disagree": 0}, "on_each_pair's_order": {"agree": 0, "disagree": 0, "too_close_to_tell": 21}}, "all methods": {"on_each_member's_sign": {"agree": 7, "disagree": 0}, "on_each_pair's_order": {"agree": 0, "disagree": 0, "too_close_to_tell": 21}}, "r²SCAN+rVV10 against rev-vdW-DF2": {"on_each_member's_sign": {"agree": 7, "disagree": 0}, "on_each_pair's_order": {"agree": 0, "disagree": 0, "too_close_to_tell": 21}, "mean_difference": 0.0, "mean_absolute_difference_as_percent_of_the_mean_size": 0.0, "mean_absolute_difference_in_changes_between_members_as_percent_of_their_mean_size": null}, "optB88-vdW against rev-vdW-DF2": {"on_each_member's_sign": {"agree": 7, "disagree": 0}, "on_each_pair's_order": {"agree": 0, "disagree": 0, "too_close_to_tell": 21}, "mean_difference": 0.0, "mean_absolute_difference_as_percent_of_the_mean_size": 0.0, "mean_absolute_difference_in_changes_between_members_as_percent_of_their_mean_size": null}, "RPBE against rev-vdW-DF2": {"on_each_member's_sign": {"agree": 4, "disagree": 0}, "on_each_pair's_order": {"agree": 0, "disagree": 0, "too_close_to_tell": 6}, "mean_difference": 0.0, "mean_absolute_difference_as_percent_of_the_mean_size": 0.0, "mean_absolute_difference_in_changes_between_members_as_percent_of_their_mean_size": null}}}, {"quantity": "the lowest temperature at which the precursor by itself goes on depositing if its carbon can also become graphite with no barrier, in K", "methods_and_checks": ["Our own mean-field simulations of thermal ALD on one face of the film, every 25 °C from 50 to 650 °C, with rate constants from plane-wave DFT: rev-vdW-DF2's structures and vibrations, and each functional's single points. Doses are 10 Pa of the precursor for 2 s and 100 Pa of each co-reactant for 10 s. optB88-vdW is close kin to rev-vdW-DF2, and RPBE has no dispersion, which can give a molecule a false barrier to landing. The model has only the film's own surface and buries free carbon only where a quantity says so, so it can miss the decomposition that ends a real window. It assumes that by-products never return, so that an uphill cycle can run, that a dose of Si or B limits itself, and that just one layer of a compound film can react in a cycle, and mixes freely. It also assumes that H and a co-reactant's own species don't crowd the precursor's, though in DFT's layers they do. Many windows rest on that, so a note gives rev-vdW-DF2's value with shared crowding where it differs. Each cycle has its own list of steps, whose choice can change a carbon-bearing precursor's growth hundreds of times, and decide whether there is any. A full layer can jam, since a step's products need their whole size in it, which can give a false lack of growth. Growth can be very sensitive to those sizes: making one residue 7% smaller cut one cycle's a hundredfold, and giving fragments that differ only in H their own sizes, in place of one, moved some onsets by over 200 K, in several functionals alike. Growth counts as the film's where it's near its composition, the precursor doesn't go on depositing with its residues, and no one foreign solid stays favoured, with over one atom a nm² of its foreign elements on the face, through all the doses (in unlimited growth, the precursor's) of the last cycle, or of most of the last ones where they swing. One usually is after some dose, so a real film may be impure. Growth doesn't count as self-limited where a longer dose of the precursor, or of a co-reactant with Al or Zn, was found to raise the deposit steeply, to several layers. All four functionals put every checked deposition from a halide, a carbonyl or RuO4 too far uphill, by about half of its enthalpy's mean size, so a lack of growth, or etching, may be false even where they agree. This model missed our pass mark against published processes (70% of each outcome right, and temperatures within 50 K, better than guessing their median and 75% in order). So did an earlier version, whose cases guided its changes. It ran at its own doses, on flat faces, and is fitted to no case, but wasn't built blind to any. Growth counted, self-limited or not, at any temperature that the paper tried, unless one foreign solid stayed favoured. The figures are rev-vdW-DF2's. Its new cases are too few for a pass. Of 6 processes that grew the metal, it grew it in 3, but all of those are just old cases with one more dose. In 6 that grew an oxide or a nitride, it grew no metal, but nothing else either. For 7 precursors, its temperatures of decomposition were a mean 219 K from the published ones (42% of the absolute temperature; +162 K with its sign), or 120 K (23%; +40 K) if their carbon can become graphite, against 85 K for guessing their median. Many of the published ones are only upper bounds, and one is disputed. On the old cases, which are no test of the changes, it grew the metal in 19 of the 24 that did (RPBE in 4, and rev-vdW-DF2 in 2 if every adsorbate crowds every other), and wrongly in 3 of the 11 that didn't. It was off by 78 K (16%; +58 K) in 18 lowest reported temperatures of growth, against 47 K for guessing, and by 267 K (50%; +255 K) in 8 of decomposition, or 126 K (24%; +37 K) with graphite, against 86 K. Temperatures outside 50 to 650 °C count as those ends, and without graphite 9 of the 15 precursors didn't decompose below 650 °C. Most of the processes that grew the metal burn the ligands of Ru, Rh or Ir, and none confirms the model's growth from a chloride, or of a silicide or an aluminide. The model also missed our pass mark on published processes for Co, Cu, Ni, Pt, W and four nitrides, with no silicide or aluminide among them. They were listed beforehand, but the model was then changed after runs on closely related cycles, and a few weren't calculated. In rev-vdW-DF2 it grew the metal in 13 of 15 that did (7 if every adsorbate crowds every other, and 4 in RPBE), though two of those were only a Cu precursor's own decomposition. The count stayed at 13 until more of nitrogen's steps were added, which made it 14, but that came after these results had been seen, so the gain is no test. It grew the metal in just 2 of 12 more that had been set aside as poorer tests. It grew a conducting nitride in 2 of 10 that did, and only from 450 °C. Of 28 that gave an oxide, another nitride or nothing, it wrongly grew the conductor in 11 (4 with that crowding), and nothing in 14. With O₂ or O₃ as the only co-reactant, all 12 processes of Co, Cu, Ni and W really gave oxides, but it gave the metal in 7. It was off by a mean 122 K (23% of the absolute temperature; +89 K with its sign) in 11 lowest reported temperatures of growth, most of all on the nitrides, against 79 K for guessing their median. In 11 temperatures of decomposition, many only bounds and none on Cu or Ni, it was off by 264 K (51%; +264 K), or 135 K (26%; +84 K) with graphite, against 66 K. Those figures count as 650 °C the 2 that didn't grow below that, and the 7 that didn't decompose (1 with graphite)."], "members": [{"member": "Ti(C6H6)2", "note": "No temperature can be given in rev-vdW-DF2, r²SCAN+rVV10 and optB88-vdW. With shared crowding, 523 K. Any metal from the precursor by itself grows at this compound face's rates, though it would soon cover the face, so such growth may be false. The precursor's carbon has no sink in the model's main runs, so any that stays shuts the face, and limits the growth by assumption. A lack of deposition by the precursor alone, or a window's upper end, is therefore no sign that it's stable. In the other limit, if its carbon can also become graphite with no barrier, which may be too easy, the precursor alone still stops up to 650 °C in rev-vdW-DF2. Other residues, or fragments that don't reach bare C, can still shut the face, so that is no sign of stability either.", "RPBE": 398.0}, {"member": "Ti(CH3)2Cp2", "note": "No temperature can be given in rev-vdW-DF2, r²SCAN+rVV10, optB88-vdW and RPBE. The precursor's carbon has no sink in the model's main runs, so any that stays shuts the face, and limits the growth by assumption. A lack of deposition by the precursor alone, or a window's upper end, is therefore no sign that it's stable. In the other limit, if its carbon can also become graphite with no barrier, which may be too easy, the precursor alone still stops up to 650 °C in rev-vdW-DF2. Other residues, or fragments that don't reach bare C, can still shut the face, so that is no sign of stability either."}, {"member": "Ti(CH3)Cl3", "note": "With shared crowding, 548 K. Any metal from the precursor by itself grows at this compound face's rates, though it would soon cover the face, so such growth may be false. The precursor's carbon has no sink in the model's main runs, so any that stays shuts the face, and limits the growth by assumption. A lack of deposition by the precursor alone, or a window's upper end, is therefore no sign that it's stable. In the other limit, if its carbon can also become graphite with no barrier, which may be too easy, the precursor alone first goes on depositing at 425 °C in rev-vdW-DF2. Only bare C atoms and chains become graphite, so any other fragments can jam the face, and delay that by over 100 K. TiCl3 leaves as fast as its vapour pressure in the model allows at 200 °C in r²SCAN+rVV10. That rate is an upper bound, and the pressure can be several powers of ten off, so any etching, onset or end of growth there is unsure. Near or below the simulated amounts of C*, DFT's layers rebuild the face or react, so their saturation is unsure, and a real face may go on reacting.", "rev-vdW-DF2": 698.0, "r²SCAN+rVV10": 723.0, "optB88-vdW": 648.0, "RPBE": 598.0}, {"member": "Ti(CH3CH(CH3)O)4", "note": "No temperature can be given in rev-vdW-DF2, r²SCAN+rVV10, optB88-vdW and RPBE. The precursor's carbon has no sink in the model's main runs, so any that stays shuts the face, and limits the growth by assumption. A lack of deposition by the precursor alone, or a window's upper end, is therefore no sign that it's stable. In the other limit, if its carbon can also become graphite with no barrier, which may be too easy, the precursor alone still stops up to 650 °C in rev-vdW-DF2. Other residues, or fragments that don't reach bare C, can still shut the face, so that is no sign of stability either."}, {"member": "Ti(N(CH3)2)2Cl2", "note": "With shared crowding, 598 K. Any metal from the precursor by itself grows at this compound face's rates, though it would soon cover the face, so such growth may be false. The precursor's carbon has no sink in the model's main runs, so any that stays shuts the face, and limits the growth by assumption. A lack of deposition by the precursor alone, or a window's upper end, is therefore no sign that it's stable. In the other limit, if its carbon can also become graphite with no barrier, which may be too easy, the precursor alone first goes on depositing at 300 °C in rev-vdW-DF2. Only bare C atoms and chains become graphite, so any other fragments can jam the face, and delay that by over 100 K.", "rev-vdW-DF2": 573.0, "r²SCAN+rVV10": 623.0, "optB88-vdW": 598.0, "RPBE": 673.0}, {"member": "Ti(N(CH3)2)4", "note": "No temperature can be given in rev-vdW-DF2, r²SCAN+rVV10, optB88-vdW and RPBE. The precursor's carbon has no sink in the model's main runs, so any that stays shuts the face, and limits the growth by assumption. A lack of deposition by the precursor alone, or a window's upper end, is therefore no sign that it's stable. In the other limit, if its carbon can also become graphite with no barrier, which may be too easy, the precursor alone still stops up to 650 °C in rev-vdW-DF2. Other residues, or fragments that don't reach bare C, can still shut the face, so that is no sign of stability either."}, {"member": "TiCpCl3", "note": "No temperature can be given in rev-vdW-DF2, r²SCAN+rVV10, optB88-vdW and RPBE. The precursor's carbon has no sink in the model's main runs, so any that stays shuts the face, and limits the growth by assumption. A lack of deposition by the precursor alone, or a window's upper end, is therefore no sign that it's stable. In the other limit, if its carbon can also become graphite with no barrier, which may be too easy, the precursor alone still stops up to 650 °C in rev-vdW-DF2. Other residues, or fragments that don't reach bare C, can still shut the face, so that is no sign of stability either."}], "agreement": {"margin": 25.0, "all methods but RPBE": {"on_each_member's_sign": {"agree": 2, "disagree": 0}, "on_each_pair's_order": {"agree": 1, "disagree": 0}}, "all methods": {"on_each_member's_sign": {"agree": 2, "disagree": 0}, "on_each_pair's_order": {"agree": 0, "disagree": 1}}, "r²SCAN+rVV10 against rev-vdW-DF2": {"on_each_member's_sign": {"agree": 2, "disagree": 0}, "on_each_pair's_order": {"agree": 1, "disagree": 0}, "mean_difference": 37.5, "mean_absolute_difference_as_percent_of_the_mean_size": 5.9, "mean_absolute_difference_in_changes_between_members_as_percent_of_their_mean_size": 20.0}, "optB88-vdW against rev-vdW-DF2": {"on_each_member's_sign": {"agree": 2, "disagree": 0}, "on_each_pair's_order": {"agree": 1, "disagree": 0}, "mean_difference": -12.5, "mean_absolute_difference_as_percent_of_the_mean_size": 5.9, "mean_absolute_difference_in_changes_between_members_as_percent_of_their_mean_size": 60.0}, "RPBE against rev-vdW-DF2": {"on_each_member's_sign": {"agree": 2, "disagree": 0}, "on_each_pair's_order": {"agree": 0, "disagree": 1}, "mean_difference": 0.0, "mean_absolute_difference_as_percent_of_the_mean_size": 15.7, "mean_absolute_difference_in_changes_between_members_as_percent_of_their_mean_size": 160.0}}}, {"quantity": "the width of the film's window of self-limited growth up to 400 °C, in K (25 for each temperature in it)", "methods_and_checks": ["Our own mean-field simulations of thermal ALD on one face of the film, every 25 °C from 50 to 650 °C, with rate constants from plane-wave DFT: rev-vdW-DF2's structures and vibrations, and each functional's single points. Doses are 10 Pa of the precursor for 2 s and 100 Pa of each co-reactant for 10 s. optB88-vdW is close kin to rev-vdW-DF2, and RPBE has no dispersion, which can give a molecule a false barrier to landing. The model has only the film's own surface and buries free carbon only where a quantity says so, so it can miss the decomposition that ends a real window. It assumes that by-products never return, so that an uphill cycle can run, that a dose of Si or B limits itself, and that just one layer of a compound film can react in a cycle, and mixes freely. It also assumes that H and a co-reactant's own species don't crowd the precursor's, though in DFT's layers they do. Many windows rest on that, so a note gives rev-vdW-DF2's value with shared crowding where it differs. Each cycle has its own list of steps, whose choice can change a carbon-bearing precursor's growth hundreds of times, and decide whether there is any. A full layer can jam, since a step's products need their whole size in it, which can give a false lack of growth. Growth can be very sensitive to those sizes: making one residue 7% smaller cut one cycle's a hundredfold, and giving fragments that differ only in H their own sizes, in place of one, moved some onsets by over 200 K, in several functionals alike. Growth counts as the film's where it's near its composition, the precursor doesn't go on depositing with its residues, and no one foreign solid stays favoured, with over one atom a nm² of its foreign elements on the face, through all the doses (in unlimited growth, the precursor's) of the last cycle, or of most of the last ones where they swing. One usually is after some dose, so a real film may be impure. Growth doesn't count as self-limited where a longer dose of the precursor, or of a co-reactant with Al or Zn, was found to raise the deposit steeply, to several layers. All four functionals put every checked deposition from a halide, a carbonyl or RuO4 too far uphill, by about half of its enthalpy's mean size, so a lack of growth, or etching, may be false even where they agree. This model missed our pass mark against published processes (70% of each outcome right, and temperatures within 50 K, better than guessing their median and 75% in order). So did an earlier version, whose cases guided its changes. It ran at its own doses, on flat faces, and is fitted to no case, but wasn't built blind to any. Growth counted, self-limited or not, at any temperature that the paper tried, unless one foreign solid stayed favoured. The figures are rev-vdW-DF2's. Its new cases are too few for a pass. Of 6 processes that grew the metal, it grew it in 3, but all of those are just old cases with one more dose. In 6 that grew an oxide or a nitride, it grew no metal, but nothing else either. For 7 precursors, its temperatures of decomposition were a mean 219 K from the published ones (42% of the absolute temperature; +162 K with its sign), or 120 K (23%; +40 K) if their carbon can become graphite, against 85 K for guessing their median. Many of the published ones are only upper bounds, and one is disputed. On the old cases, which are no test of the changes, it grew the metal in 19 of the 24 that did (RPBE in 4, and rev-vdW-DF2 in 2 if every adsorbate crowds every other), and wrongly in 3 of the 11 that didn't. It was off by 78 K (16%; +58 K) in 18 lowest reported temperatures of growth, against 47 K for guessing, and by 267 K (50%; +255 K) in 8 of decomposition, or 126 K (24%; +37 K) with graphite, against 86 K. Temperatures outside 50 to 650 °C count as those ends, and without graphite 9 of the 15 precursors didn't decompose below 650 °C. Most of the processes that grew the metal burn the ligands of Ru, Rh or Ir, and none confirms the model's growth from a chloride, or of a silicide or an aluminide. The model also missed our pass mark on published processes for Co, Cu, Ni, Pt, W and four nitrides, with no silicide or aluminide among them. They were listed beforehand, but the model was then changed after runs on closely related cycles, and a few weren't calculated. In rev-vdW-DF2 it grew the metal in 13 of 15 that did (7 if every adsorbate crowds every other, and 4 in RPBE), though two of those were only a Cu precursor's own decomposition. The count stayed at 13 until more of nitrogen's steps were added, which made it 14, but that came after these results had been seen, so the gain is no test. It grew the metal in just 2 of 12 more that had been set aside as poorer tests. It grew a conducting nitride in 2 of 10 that did, and only from 450 °C. Of 28 that gave an oxide, another nitride or nothing, it wrongly grew the conductor in 11 (4 with that crowding), and nothing in 14. With O₂ or O₃ as the only co-reactant, all 12 processes of Co, Cu, Ni and W really gave oxides, but it gave the metal in 7. It was off by a mean 122 K (23% of the absolute temperature; +89 K with its sign) in 11 lowest reported temperatures of growth, most of all on the nitrides, against 79 K for guessing their median. In 11 temperatures of decomposition, many only bounds and none on Cu or Ni, it was off by 264 K (51%; +264 K), or 135 K (26%; +84 K) with graphite, against 66 K. Those figures count as 650 °C the 2 that didn't grow below that, and the 7 that didn't decompose (1 with graphite)."], "members": [{"member": "Ti(C6H6)2", "note": "Any metal from the precursor by itself grows at this compound face's rates, though it would soon cover the face, so such growth may be false. The precursor's carbon has no sink in the model's main runs, so any that stays shuts the face, and limits the growth by assumption. A lack of deposition by the precursor alone, or a window's upper end, is therefore no sign that it's stable. In the other limit, if its carbon can also become graphite with no barrier, which may be too easy, the precursor alone still stops up to 650 °C in rev-vdW-DF2. Other residues, or fragments that don't reach bare C, can still shut the face, so that is no sign of stability either. ", "rev-vdW-DF2": 0.0, "r²SCAN+rVV10": 0.0, "optB88-vdW": 0.0, "RPBE": 0.0}, {"member": "Ti(CH3)2Cp2", "note": "The precursor's carbon has no sink in the model's main runs, so any that stays shuts the face, and limits the growth by assumption. A lack of deposition by the precursor alone, or a window's upper end, is therefore no sign that it's stable. In the other limit, if its carbon can also become graphite with no barrier, which may be too easy, the precursor alone still stops up to 650 °C in rev-vdW-DF2. Other residues, or fragments that don't reach bare C, can still shut the face, so that is no sign of stability either.", "rev-vdW-DF2": 0.0, "r²SCAN+rVV10": 0.0, "optB88-vdW": 0.0, "RPBE": 0.0}, {"member": "Ti(CH3)Cl3", "note": "Any metal from the precursor by itself grows at this compound face's rates, though it would soon cover the face, so such growth may be false. The precursor's carbon has no sink in the model's main runs, so any that stays shuts the face, and limits the growth by assumption. A lack of deposition by the precursor alone, or a window's upper end, is therefore no sign that it's stable. In the other limit, if its carbon can also become graphite with no barrier, which may be too easy, the precursor alone first goes on depositing at 425 °C in rev-vdW-DF2. Only bare C atoms and chains become graphite, so any other fragments can jam the face, and delay that by over 100 K. TiCl3 leaves as fast as its vapour pressure in the model allows at 200 °C in r²SCAN+rVV10. That rate is an upper bound, and the pressure can be several powers of ten off, so any etching, onset or end of growth there is unsure. Near or below the simulated amounts of C*, DFT's layers rebuild the face or react, so their saturation is unsure, and a real face may go on reacting.", "rev-vdW-DF2": 0.0, "r²SCAN+rVV10": 0.0, "optB88-vdW": 0.0, "RPBE": 0.0}, {"member": "Ti(CH3CH(CH3)O)4", "note": "The precursor's carbon has no sink in the model's main runs, so any that stays shuts the face, and limits the growth by assumption. A lack of deposition by the precursor alone, or a window's upper end, is therefore no sign that it's stable. In the other limit, if its carbon can also become graphite with no barrier, which may be too easy, the precursor alone still stops up to 650 °C in rev-vdW-DF2. Other residues, or fragments that don't reach bare C, can still shut the face, so that is no sign of stability either.", "rev-vdW-DF2": 0.0, "r²SCAN+rVV10": 0.0, "optB88-vdW": 0.0, "RPBE": 0.0}, {"member": "Ti(N(CH3)2)2Cl2", "note": "Any metal from the precursor by itself grows at this compound face's rates, though it would soon cover the face, so such growth may be false. The precursor's carbon has no sink in the model's main runs, so any that stays shuts the face, and limits the growth by assumption. A lack of deposition by the precursor alone, or a window's upper end, is therefore no sign that it's stable. In the other limit, if its carbon can also become graphite with no barrier, which may be too easy, the precursor alone first goes on depositing at 300 °C in rev-vdW-DF2. Only bare C atoms and chains become graphite, so any other fragments can jam the face, and delay that by over 100 K.", "rev-vdW-DF2": 0.0, "r²SCAN+rVV10": 0.0, "optB88-vdW": 0.0, "RPBE": 0.0}, {"member": "Ti(N(CH3)2)4", "note": "The precursor's carbon has no sink in the model's main runs, so any that stays shuts the face, and limits the growth by assumption. A lack of deposition by the precursor alone, or a window's upper end, is therefore no sign that it's stable. In the other limit, if its carbon can also become graphite with no barrier, which may be too easy, the precursor alone still stops up to 650 °C in rev-vdW-DF2. Other residues, or fragments that don't reach bare C, can still shut the face, so that is no sign of stability either.", "rev-vdW-DF2": 0.0, "r²SCAN+rVV10": 0.0, "optB88-vdW": 0.0, "RPBE": 0.0}, {"member": "TiCl4", "note": "TiCl3 leaves as fast as its vapour pressure in the model allows at 200 °C in r²SCAN+rVV10. That rate is an upper bound, and the pressure can be several powers of ten off, so any etching, onset or end of growth there is unsure. Up to 400 °C the film is etched as TiCl3 in only some functionals (325 to 400 °C in RPBE), so that may be their error.", "rev-vdW-DF2": 0.0, "r²SCAN+rVV10": 0.0, "optB88-vdW": 0.0, "RPBE": 0.0}, {"member": "TiCpCl3", "note": "The precursor's carbon has no sink in the model's main runs, so any that stays shuts the face, and limits the growth by assumption. A lack of deposition by the precursor alone, or a window's upper end, is therefore no sign that it's stable. In the other limit, if its carbon can also become graphite with no barrier, which may be too easy, the precursor alone still stops up to 650 °C in rev-vdW-DF2. Other residues, or fragments that don't reach bare C, can still shut the face, so that is no sign of stability either.", "rev-vdW-DF2": 0.0, "r²SCAN+rVV10": 0.0, "optB88-vdW": 0.0, "RPBE": 0.0}, {"member": "TiF4", "note": "TiF3 leaves as fast as its vapour pressure in the model allows at 375 to 500 °C in r²SCAN+rVV10; 325 to 400 °C in optB88-vdW. That rate is an upper bound, and the pressure can be several powers of ten off, so any etching, onset or end of growth there is unsure. In rev-vdW-DF2 at 375 to 400 °C a dose converts or removes nearly all of the main solid in the one layer within reach, so with a deeper reach it might go on.", "rev-vdW-DF2": 0.0, "r²SCAN+rVV10": 0.0, "optB88-vdW": 0.0, "RPBE": 0.0}, {"member": "TiI4", "note": "Up to 400 °C the film is etched as TiI3 (which is assumed to be as volatile as TiBr3) in only some functionals (400 °C in RPBE), so that may be their error.", "rev-vdW-DF2": 0.0, "r²SCAN+rVV10": 0.0, "optB88-vdW": 0.0, "RPBE": 0.0}], "agreement": {"margin": 25.0, "all methods but RPBE": {"on_each_member's_sign": {"agree": 0, "disagree": 0, "too_close_to_tell": 10}, "on_each_pair's_order": {"agree": 0, "disagree": 0, "too_close_to_tell": 45}}, "all methods": {"on_each_member's_sign": {"agree": 0, "disagree": 0, "too_close_to_tell": 10}, "on_each_pair's_order": {"agree": 0, "disagree": 0, "too_close_to_tell": 45}}, "r²SCAN+rVV10 against rev-vdW-DF2": {"on_each_member's_sign": {"agree": 0, "disagree": 0, "too_close_to_tell": 10}, "on_each_pair's_order": {"agree": 0, "disagree": 0, "too_close_to_tell": 45}, "mean_difference": 0.0, "mean_absolute_difference_as_percent_of_the_mean_size": null, "mean_absolute_difference_in_changes_between_members_as_percent_of_their_mean_size": null}, "optB88-vdW against rev-vdW-DF2": {"on_each_member's_sign": {"agree": 0, "disagree": 0, "too_close_to_tell": 10}, "on_each_pair's_order": {"agree": 0, "disagree": 0, "too_close_to_tell": 45}, "mean_difference": 0.0, "mean_absolute_difference_as_percent_of_the_mean_size": null, "mean_absolute_difference_in_changes_between_members_as_percent_of_their_mean_size": null}, "RPBE against rev-vdW-DF2": {"on_each_member's_sign": {"agree": 0, "disagree": 0, "too_close_to_tell": 10}, "on_each_pair's_order": {"agree": 0, "disagree": 0, "too_close_to_tell": 45}, "mean_difference": 0.0, "mean_absolute_difference_as_percent_of_the_mean_size": null, "mean_absolute_difference_in_changes_between_members_as_percent_of_their_mean_size": null}}}]}